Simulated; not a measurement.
{"formula": "Ta3RhAl2C", "space_group": "Fd-3m", "property": "Bader charges", "method": {"name": "r²SCAN, with Bader's analysis of the density", "program": "our DFT code", "known_error": "In our tests on over 100 crystals, our DFT code's and VASP's mean charges of an element differed by 0.01 e in the median, and by about 0.3 e at most, in perchlorates, where our DFT code's match a calculation with all the electrons."}, "notes": ["A Bader charge is not an oxidation state: in a salt it's usually smaller, and in an alloy it also counts how the atoms share the space.", "Our own script averages the atoms' charges, and gives any maximum of the density on a bond between two like atoms of a non-metal or metalloid to those atoms.", "Electrons between the atoms, as in an electride, count as an atom's unless the density has a maximum there.", "The values leave out spin–orbit coupling."], "structure": {"origin_choice": 2, "cell": {"a": 11.685}, "sites": [["Ta", "48f", 0.439, 0.125, 0.125], ["Rh", "16c", 0, 0, 0], ["Al", "32e", 0.2079, 0.2079, 0.2079], ["C", "16d", 0.5, 0.5, 0.5]], "relaxed_in": "r²SCAN", "starting_structure": "a guess, made by putting other elements into another crystal's structure, and relaxing or resizing it with learned potentials"}, "values": {"mean_charges_e": {"Ta": 1.06, "Rh": -3.57, "Al": 1.27, "C": -2.13}, "mean_basin_volumes_Å3": {"Ta": 14.9, "Rh": 27.3, "Al": 8.2, "C": 11.4}}, "ground_state": {"method": "r²SCAN", "program": "our DFT code", "energy_above_hull_meV_per_atom": 0, "magnetic_order": "none"}, "run_times": {"this_property": ["Our DFT code, r²SCAN single point with Bader charges (28 atoms, 6×6×6 k-mesh): 2.4 min on 4 vCPUs (Intel Xeon)."]}}